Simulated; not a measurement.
{"film": "amorphous In–Ga–Zn oxide (In:Ga:Zn = 1:3:6)", "defect": "one Cl in place of an O", "series": "Cl atoms in place of O in amorphous In–Ga–Zn oxide (In:Ga:Zn = 1:3:6), from site to site", "method": "Plane-wave PAW DFT in our DFT code, at the one k-point (¼, ¼, ¼) and at the film's own fixed lattice. r²SCAN found the structures, with the middle of a smooth cutoff at 330 eV in the searches and then at 540 eV. HSE06, DD-PBE0 and HISS are single points at those structures, at 510 eV. DD-PBE0 has 1/ε∞ = 0.288 of exact exchange, by the film's calculated ε∞, and HISS is a double range-separated hybrid. An even number of electrons was relaxed without spin, and then tested for a lower magnetic state in r²SCAN, but not in the hybrids. \"HSE06, relaxed\" is no single point, but has each structure converged again in HSE06. At each charge DFT relaxed starting structures about the site. Where a first round of those gave a form of the wanted sort, with an even number of electrons, a learned potential proposed more. The lowest form of that sort was taken, which needn't be the lowest in the cell. Where hops were searched, it then settled, step by step, into any lower minimum that it reaches with its charge kept, either over less than 0.2 eV or, if that minimum is no hop away, by a way no higher than its lowest hop. The film wasn't annealed about it. At +1 it's the ion Cl⁻ at the chosen O's site, or within 2.5 Å of it. At −1, r²SCAN searched for a form that traps two further electrons on metals, of which one lies within 4.2 Å of that site or of the ion. Where there is none, or the level (+1/−1) lies over the conduction edge, it's a shallow donor as far as this search shows, and any such trap is at most metastable. Its starts had the ion at or beside its site, so that form and level are for an ion that has had no time to diffuse away. Parting into a neutral vacancy and a distant ion is often lower, and is estimated apart, where both were calculated. That adds the vacancy's formation energy to that of the added ion that is its cell's lowest in r²SCAN, with no interaction or barrier. Charge 0 wasn't searched, since all three traps of one electron that we tested gave it to the band in a larger cell. A hop moves the defect by over 1.5 Å, or changes which anions are bonded to each other. It keeps its charge all the way, and in r²SCAN has a barrier back of at least 0.15 eV. Ways on which the charge leaves for a band weren't aimed at, and don't count. A move of under 2.5 Å counts only if the ion both loses a metal and gains one. Changing places with an O was hardly searched. A hop may only cross the void that it's in, and leaving that can take several times as much, so the lowest doesn't show how mobile it is. Its hops were aimed at places between the film's atoms. Most leave its own site vacant, though an O may move in. Those by way of a second vacancy, which may be far lower, weren't searched. A hop's barrier is r²SCAN's highest saddle over the start, with no zero-point energy or correction for images. Where it has several, those within 0.1 eV of that one were tested too, and some lower ones, as where its prefactor is large. Its rate adds the waiting time over any of them that lengthens the wait by a quarter or more in some method. An untested one may still be the slowest. A rate is along that one way, and counts no time in any minimum but the start. A hop's end may fall further. A single hop may be undone, so these aren't the activation energies of diffusion. Climbing-image nudged elastic bands (NEBs) ran towards the likeliest neighbouring minima. A saddle was sought at each hump, and any that converged was relaxed down both sides, until saddles, or NEBs with no hump, joined the two ends, or a few rounds had run. The lowest hops found are given, with each sort of end in turn. Rates are from harmonic transition-state theory with quantum modes and no thermal expansion, times Skodje and Truhlar's tunnelling factor for a parabolic barrier. A prefactor is one saddle's rate divided by exp(−barrier/kT), so it includes the zero-point energy, which the barrier leaves out. Every method's rate has r²SCAN's prefactor, in which any other mode within 15 cm⁻¹ of zero counts as 15. The modes are the whole cell's, at the lower cutoff. Structures and charges are r²SCAN's. A way that was still unjoined after a few rounds of NEBs was dropped, unless those put it under every joined hop, in which case more were run. In, Ga and Zn count as bonded to O, F or N within 2.65, 2.35 and 2.5 Å, and to Cl within 0.35 more. Two anions are bonded within 2.1 Å, or 2.3 with Cl. A metal's count of O leaves out an added O₂. Its bond to O is broken or made if it passes that length by 0.15 Å on both sides.", "film's_making": "The film is modelled by 8 cubic, periodic and stoichiometric cells of 154 atoms, with no surface and no hydrogen of their own. A learned potential cooled each from a melt, at 10 K/ps from 1,900 to 700 K, at no pressure. r²SCAN relaxed the cells to zero pressure, though a cube keeps a shear stress of about 1 GPa, and aged them: it put a vacancy (neutral, and +2) or a proton at each O, or a hydride beside each metal atom, relaxed, undid that and relaxed again, and kept any form that was over 0.04 eV lower with no O–O or metal–metal bond. A wider search can still find lower ones. A sputtered or ALD film isn't made so, and its structure may differ.", "known_errors": "At 14 sites of seven such defects in two compositions, r²SCAN's search was repeated with about twice the starts and paths. Two, of F and Cl in an O's place, found lower starts and hadn't ended. Of the others' 14 lowest barriers, eight stayed within 0.05 eV, and six fell, by 3 to 23%, so a lower hop is often missed. Converged again in cells four times as large, in r²SCAN at the lower cutoff, 13 barriers moved by 0.06 eV (root mean square; 4% of their mean), and one of them by about 20%. Another, which moves 26 atoms, didn't converge there. At the same structures, 94 r²SCAN barriers, none of them O₂'s, differed in VASP by 0.05 eV (root mean square; 4% of their mean), and the oxide ion's by 9%. Against the RPA at the same structures, 131 barriers of F, Cl, N₂ and the oxide ion differed by 8% in r²SCAN, 4% in HSE06, 5% in DD-PBE0 and 14% in HISS (root mean squares, over their mean of 1.3 eV). These defects' prefactors weren't tested, and nor was the harmonic approximation.", "lab_check": "We know of no measured barrier or rate that is surely this defect's, so these values are unchecked.", "cell": {"atoms": "In7 Ga21 Zn42 O84", "side_Å": 12.36, "film's_density_g/cm³": 5.44}, "site": "cell 5, site 106 (GaZn3), an O that was chosen at random, apart from its cell's others", "charges": [{"charge": "+1", "start": {"it_is": "a chloride ion", "its_anions": [{"atom": "Cl", "its_metals_(and_how_many_O_each_has)": "Zn at 2.32 Å (3 O), Ga at 2.34 Å (4 O), Zn at 2.35 Å (3 O), Zn at 2.61 Å (4 O)", "Bader_charge_e": -0.63}]}, "search": "18 relaxations at neighbouring places, 17 NEBs and 18 saddles, some of which may be the same", "hops": [{"hop": "Cl moves to another place", "its_move_Å": 2.94, "its_metals": {"kept": "Zn", "lost": "GaZn2", "gained": "InGaZn2"}, "from_its_site_at_the_start_and_the_end_Å": [0.2, 3.1], "an_O_ends_within_1_Å_of_where_it_was": false, "saddles_on_the_way": 3, "film's_change": {"furthest_move": "Cl by 2.94 Å", "move_over_0.5_Å": "1 Cl, 8 O, 5 Zn and 2 Ga", "bonds_broken": "2 Ga–O and 4 Zn–O", "bonds_made": "5 Zn–O"}, "saddle": {"its_unstable_mode_moves_most": "Cl", "its_anions": [{"atom": "Cl", "its_metals_(and_how_many_O_each_has)": "Zn at 2.39 Å (3 O), Ga at 2.58 Å (4 O), In at 2.67 Å (5 O)", "Bader_charge_e": -0.68}], "atoms_within_3.5_Å_of_the_moving_Cl_xyz": "Cl 0.00 0.00 0.00; Zn -2.24 -0.41 0.74; Ga 1.58 -1.08 -1.73; In 2.26 1.22 0.72; O 2.36 0.58 -1.32; O -1.42 -0.03 2.41; O -2.52 -1.07 -1.07; O 0.78 2.71 1.15; O 0.27 -2.42 -1.85; Zn -0.67 1.94 2.28", "imaginary_wavenumber_cm⁻¹": 84}, "end": {"it_is": "a chloride ion", "its_anions": [{"atom": "Cl", "its_metals_(and_how_many_O_each_has)": "Zn at 2.56 Å (3 O), Zn at 2.63 Å (4 O), Ga at 2.65 Å (4 O), Zn at 2.72 Å (5 O), In at 2.83 Å (5 O)", "Bader_charge_e": -0.69}]}, "end_over_the_start_eV": {"r²SCAN": 0.46, "HSE06": 0.51, "DD-PBE0": 0.51, "HISS": 0.49, "HSE06, relaxed": 0.51}, "barrier_eV": {"r²SCAN": 0.9, "HSE06": 1.01, "DD-PBE0": 1.03, "HISS": 1.11, "HSE06, relaxed": 1.0}, "barrier's_range_across_methods": {"eV": 0.21, "percent_of_their_mean": 21}, "zero-point_change_eV": -0.03, "rates": {"100 °C": {"prefactor_THz": 3.7, "log10_of_the_rate_per_second": {"r²SCAN": 0.4, "HSE06": -1.0, "DD-PBE0": -1.3, "HISS": -2.4, "HSE06, relaxed": -1.0}, "range_in_decades": 2.8}, "250 °C": {"prefactor_THz": 3.4, "log10_of_the_rate_per_second": {"r²SCAN": 3.9, "HSE06": 2.8, "DD-PBE0": 2.6, "HISS": 1.9, "HSE06, relaxed": 2.9}, "range_in_decades": 2.0}, "400 °C": {"prefactor_THz": 3.3, "log10_of_the_rate_per_second": {"r²SCAN": 5.8, "HSE06": 5.0, "DD-PBE0": 4.8, "HISS": 4.2, "HSE06, relaxed": 5.0}, "range_in_decades": 1.6}}, "notes": ["Much of the cell rearranges on the way, so its barrier and prefactor may depend strongly on the cell's size."]}], "barriers_of_the_other_hops_that_were_found,_in_r²SCAN_at_the_lower_cutoff_eV": [1.69, 1.84, 3.23], "notes": ["r²SCAN's search also met a minimum 0.65 eV under the start, with the defect 2.6 Å away and 6 of the atoms moved by over 0.5 Å."]}], "note_on_the_runs": "A run of rough relaxations has up to four, with the time of all and the steps of the longest.", "run_times": ["rough r²SCAN relaxations of a search, in our DFT code, 5 runs (154 atoms): 363 to 919 s each on 4 vCPUs (AMD EPYC, Intel Xeon).", "rough r²SCAN bands, with their saddles and descents, in our DFT code, 17 runs (154 atoms): 171 to 8,791 s each on 4 vCPUs (AMD EPYC, Intel Xeon).", "r²SCAN saddle search and single point, in our DFT code (154 atoms): 407 s on 8 vCPUs (Intel Xeon).", "single points in HSE06, DD-PBE0, HISS, with the search for lower states, in our DFT code, 2 runs (154 atoms): 1,442 to 2,020 s each on 16 vCPUs (Intel Xeon).", "HSE06 saddle search and single point, in our DFT code (154 atoms): 1,583 s on 16 vCPUs (Intel Xeon).", "r²SCAN relaxation and single point, in our DFT code (154 atoms): 420 s on 8 vCPUs (Intel Xeon).", "HSE06 relaxation and single point, in our DFT code (154 atoms): 1,230 s on 16 vCPUs (Intel Xeon).", "the whole cell's rough r²SCAN force constants, by finite differences, in our DFT code, 2 runs (154 atoms): 147 to 172 s each on one H100."]}